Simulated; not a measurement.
{"material": "P2₁2₁2 Pd₇Se₄(100) on R-3m GeSb₂Te₄(0001)", "family": "metals on semiconductors and insulators", "design": {"substrate": "GeSb2Te4", "film": "Pd7Se4", "fit": 1}, "method": "One abrupt interface between two stoichiometric slabs in vacuum, at 0 K, with the film strained to the substrate. Indices are on the axes of each space group's standard setting. Each crystal was relaxed beforehand in r²SCAN+rVV10 in VASP. The learned potential PET-MAD ranked its faces and endings, and with D3 chose the arrangement, and but for magnetic metals and some other magnets set the film's thinning and inner displacements and each slab's far face, which DFT holds as they are. r²SCAN+rVV10 in our DFT code (PAW, 480 eV, dipole correction) relaxed up to 6 Å on each side of the interface, and the same atoms of each slab alone, for up to three pairs of endings. The values are those of the pair with the highest work of separation less the cost of its two cuts, which is the potential's less what the bare slabs gain in DFT. Band edges are those of the unstrained bulk crystals in HSE06, plus any spin–orbit shift, lined up by the atoms' potentials in each slab's middle, and followed to the interface along any field there. The spin–orbit shifts of GeSb₂Te₄ are HSE06's own, on that build. They're how far the whole zone's edges move, against the mean potential, when the coupling is turned on.", "check_against_measurements": {"summary": "The barriers were compared with published measurements on 249 pairs, whatever face was measured and with a pair's two barriers related by its measured gap, and were 0.45 eV off for electrons and 0.53 for holes (root mean square), with the largest misses on wide gaps. Their differences between two substrates under one metal beat predicting none, though for electrons only narrowly without the gaps of over 5 eV, but those between two metals on one substrate didn't: they were 0.44 eV off against 0.38, though 70% of those measured at 0.2 eV or more had the right sign. The works were compared with those of 62 pairs, mostly from liquid drops on ceramics or glass and then raised by 28% (the median by which the solid metals' calculated surface energies exceed their liquids' measured surface tensions), and were 0.76 J/m² too high on average, most of all on nitrides, SiC and diamond, and their differences were worse than predicting none (1.04 against 0.54 J/m²). The dipole is unchecked. Where two metals' barriers were calculated to differ by 0.65 eV or more, the measured difference was typically a third of that, so a ranking of metals is the calculation's, and may not hold in real contacts. The 25 electron barriers that were calculated at 0.6 eV or less, with 1.5 eV or more for holes, were 0.5 eV too low on average. About a fifth of the library was added after this comparison: most of its magnets, ordered alloys and semimetals, every crystal of over 24 atoms, and those with Pr, Nd or a noble gas. Eleven electron barriers with those metals, seven of them Cr's, were then 0.77 eV off, or 0.43 without Cr on BN, which was 2.2 eV too low. Three more were stopped unfinished.", "properties": {"electron barrier": {"bar": "missed, with an error in a change of substrate of 0.63 eV, against a bar of 0.40 and 1.31 for predicting no change", "least_change_taken_as_resolved": "0.65 eV"}, "hole barrier": {"bar": "missed, with an error in a change of substrate of 0.80 eV, against a bar of 0.40 and 1.71 for predicting no change", "least_change_taken_as_resolved": "0.8 eV"}}, "failed": {"a barrier's change between two metals on one substrate": "an error of 0.44 eV, against a bar of 0.40 and 0.38 for predicting no change", "work of separation": "an error in a change of 1.04 J/m², against a bar of 0.45 and 0.54 for predicting no change"}}, "known_limit": "Against measurements of liquid metals on crystals with a gap, this method's works of separation did worse than predicting no change. They are those of ideal, clean faces, and can be many times the measured ones, above all on diamond, SiC and nitrides. Our DFT code often warns that a k-mesh, which is shifted off Γ, lacks the crystal's symmetry. For 107 bulk crystals with that warning, the HSE06 gaps were within 0.1 eV of VASP's. Its effect on the slabs is untested.", "warnings": ["GeSb₂Te₄ is a small ordered cell, which stands for a crystal whose mixed atoms are usually disordered. Its gap and band edges may differ from a random one's by a few tenths of an eV.", "Nothing tests how far the two crystals would react in time, or whether this interface could be grown. Other faces, endings or oxygen contents can give very different values."], "caution": "Some of these results are doubtful; see the notes after them.", "substrate": {"formula": "GeSb2Te4", "space_group": "R-3m", "lattice_lengths_A": [4.26, 4.26, 41.25], "face": "(0001)", "cells_in_the_ending": 1, "outer_planes_before_relaxing": "Te, Sb at 1.7 Å", "on_the_relaxed_bare_face": "each element's outermost atom lies at a depth of 0.0 Å for Te, 1.7 Å for Sb and 5.4 Å for Ge", "hse06_gap_eV": 0.12, "r2scan_rvv10_gap_without_spin_orbit_coupling_eV": 0.31, "spin_orbit_coupling_included": true, "bare_ionisation_energy_eV": 4.57, "bare_electron_affinity_eV": 4.44}, "film": {"formula": "Pd7Se4", "space_group": "P2_12_12", "lattice_lengths_A": [6.988, 10.298, 5.315], "face": "(100)", "cells_in_the_ending": 1, "outer_planes_before_relaxing": "Pd, PdSe at 0.9 Å, Pd₂ at 1.4 Å, PdSe₂ at 2.2 Å", "on_the_relaxed_bare_face": "each element's outermost atom lies at a depth of 0.0 Å for Pd and 0.1 Å for Se", "note": "The lattice lengths are the unstrained crystal's, and the bare levels the strained film's.", "bare_work_function_eV": 4.82}, "fit": "3 cells of Pd₇Se₄(100) on 10 of GeSb₂Te₄(0001), with [01-1] along [41-50], in 157.2 Å² and 272 atoms; the film is strained by +0.3% and −4.6% in the plane and +3.8% along its normal", "values": {"electron_barrier_eV": 0.09, "hole_barrier_eV": 0.04, "work_of_separation_J_per_m2": 1.02, "shortest_distance_across_A": 2.56, "interface_dipole_eV": 0.29}, "standard_errors": {"electron_barrier_eV": 0.2, "hole_barrier_eV": 0.2, "interface_dipole_eV": 0.2}, "definitions": {"electron_barrier_eV": "The substrate's conduction edge less the Fermi level.", "hole_barrier_eV": "The Fermi level less the substrate's valence edge.", "work_of_separation_J_per_m2": "The energy to part the interface into two relaxed slabs, with the film still strained.", "shortest_distance_across_A": "The shortest distance between an atom of the substrate and one of the film.", "interface_dipole_eV": "How far joining raises the film's levels against the substrate's, from where a common vacuum level puts them.", "standard_errors": "Rough allowances for tied endings, a field in a slab, charge in r²SCAN's bands or a semimetal's gap on the k-mesh. They aren't statistical, and leave out the method's own error."}, "search": ["the learned potential PET-MAD, with D3's dispersion, relaxed 48 placings of 3 pairs of endings, and has a work of separation of 1.08 J/m² for this one", "GeSb₂Te₄ ends, before relaxing and in one cell of its face, in Te, Sb at 1.7 Å", "Pd₇Se₄ ends, before relaxing and in one cell of its face, in Pd, PdSe at 0.9 Å, Pd₂ at 1.4 Å, PdSe₂ at 2.2 Å", "Pd₇Se₄ is chiral, and the search may have laid it in either hand"], "other_endings": null, "bonding": "shortest distance across 2.56 Å (Pd–Te, the film's atom first); contacts within 1.17 times their covalent radii and 0.7 Å of both atoms' shortest: Pd–Te 12.7 per nm² at 2.56–3.03 Å, Pd–Sb 1.9 per nm² at 2.66–2.74 Å", "structure": {"cell_A": [[-2.13, 11.067, 0.0], [-12.78, -7.378, 0.0], [0.0, 0.0, 53.76]], "symbols": "Te Sb Te Ge Te Sb Te Te Sb Te Ge Te Sb Te Te Sb Te Ge Te Sb Te Te Sb Te Ge Te Sb Te Te Sb Te Ge Te Sb Te Te Sb Te Ge Te Sb Te Te Sb Te Ge Te Sb Te Te Sb Te Ge Te Sb Te Te Sb Te Ge Te Sb Te Te Sb Te Ge Te Sb Te Te Sb Te Ge Te Sb Te Te Sb Te Ge Te Sb Te Te Sb Te Ge Te Sb Te Te Sb Te Ge Te Sb Te Te Sb Te Ge Te Sb Te Te Sb Te Ge Te Sb Te Te Sb Te Ge Te Sb Te Te Sb Te Ge Te Sb Te Te Sb Te Ge Te Sb Te Te Sb Te Ge Te Sb Te Se Pd Pd Pd Se Se Pd Pd Se Pd Pd Se Pd Pd Pd Se Se Pd Pd Se Pd Pd Se Pd Pd Pd Se Se Pd Pd Se Pd Pd Se Pd Pd Pd Se Se Pd Pd Se Pd Pd Se Pd Pd Pd Se Se Pd Pd Se Pd Pd Se Pd Pd Pd Se Se Pd Pd Se Pd Pd Se Pd Pd Pd Se Se Pd Pd Se Pd Pd Se Pd Pd Pd Se Se Pd Pd Se Pd Pd Se Pd Pd Pd Se Se Pd Pd Se Pd Pd Se Pd Pd Pd Se Se Pd Pd Se Pd Pd Se Pd Pd Pd Se Se Pd Pd Se Pd Pd Se Pd Pd Pd Se Se Pd Pd Se Pd Pd", "substrate_atoms": 140, "positions_from_the_learned_potential_A": [[-10.65, -1.23, 6.93], [-8.51, -2.46, 8.63], [-10.65, -3.69, 10.64], [-10.65, -1.23, 12.29], [-8.52, -2.46, 13.98], [-8.52, -0.0, 15.99], [-10.65, -1.23, 17.69], [-8.52, -2.46, 20.64], [-10.65, -3.69, 22.34], [-10.65, -1.23, 24.35], [-8.52, -2.46, 26.04], [-8.53, 0.02, 27.72], [-10.68, -1.24, 29.5], [-8.54, -2.41, 31.32], [-12.78, 2.46, 6.93], [-10.64, 1.23, 8.63], [-12.78, 0.0, 10.64], [-12.78, 2.46, 12.29], [-10.65, 1.23, 13.98], [-10.65, 3.69, 15.99], [-12.78, 2.46, 17.69], [-10.65, 1.23, 20.64], [-12.78, 0.0, 22.34], [-12.78, 2.46, 24.35], [-10.65, 1.23, 26.04], [-10.59, 3.68, 27.61], [-12.69, 2.55, 29.65], [-10.61, 1.19, 31.36], [-6.39, -1.23, 6.93], [-6.38, 8.61, 8.63], [-6.39, -3.69, 10.64], [-6.39, -1.23, 12.29], [-6.39, 8.61, 13.98], [-4.26, -0.0, 15.99], [-6.39, -1.23, 17.69], [-4.26, -2.46, 20.64], [-6.39, -3.69, 22.34], [-6.39, -1.23, 24.35], [-4.26, -2.46, 26.04], [-4.26, -0.0, 27.63], [-6.31, -1.2, 29.58], [-4.09, -2.31, 31.3], [-8.52, 2.46, 6.93], [-6.38, 1.23, 8.63], [-8.52, 0.0, 10.64], [-8.52, 2.46, 12.29], [-6.39, 1.23, 13.98], [-6.39, 3.69, 15.99], [-8.52, 2.46, 17.69], [-6.39, 1.23, 20.64], [-8.52, 0.0, 22.34], [-8.52, 2.46, 24.35], [-6.39, 1.23, 26.04], [-6.37, 3.69, 27.68], [-8.57, 2.54, 29.74], [-6.37, 1.12, 31.26], [-10.65, 6.15, 6.93], [-8.51, 4.92, 8.63], [-10.65, 3.69, 10.64], [-10.65, 6.15, 12.29], [-8.52, 4.92, 13.98], [-8.52, 7.38, 15.99], [-10.65, 6.15, 17.69], [-8.52, 4.92, 20.64], [-10.65, 3.69, 22.34], [-8.52, -4.92, 24.35], [-8.52, 4.92, 26.04], [-8.61, 7.3, 27.72], [-10.47, 6.19, 29.81], [-8.3, 3.98, 32.47], [-4.26, 2.46, 6.93], [-2.12, 1.23, 8.63], [-4.26, 0.0, 10.64], [-4.26, 2.46, 12.29], [-2.13, 1.23, 13.98], [-2.13, 3.69, 15.99], [-4.26, 2.46, 17.69], [-2.13, 1.23, 20.64], [-4.26, 0.0, 22.34], [-4.26, 2.46, 24.35], [-2.13, 1.23, 26.04], [-2.08, 3.66, 27.75], [-4.33, 2.5, 29.67], [-2.33, 1.35, 31.78], [-6.39, 6.15, 6.93], [-4.25, 4.92, 8.63], [-6.39, 3.69, 10.64], [-6.39, 6.15, 12.29], [-4.26, 4.92, 13.98], [-4.26, 7.38, 15.99], [-6.39, 6.15, 17.69], [-4.26, 4.92, 20.64], [-6.39, 3.69, 22.34], [-6.39, 6.15, 24.35], [-4.26, 4.92, 26.04], [-4.29, 7.47, 27.77], [-6.91, 6.2, 30.11], [-4.56, 4.74, 31.52], [-12.78, -4.92, 6.93], [-12.77, 4.92, 8.63], [-12.78, -7.38, 10.64], [-12.78, -4.92, 12.29], [-12.78, 4.92, 13.98], [-10.65, -3.69, 15.99], [-12.78, -4.92, 17.69], [-10.65, -6.15, 20.64], [-12.78, -7.38, 22.34], [-12.78, -4.92, 24.35], [-10.65, -6.15, 26.04], [-10.72, -3.76, 27.76], [-12.9, -5.01, 29.7], [-10.88, -6.28, 31.87], [-2.13, 6.15, 6.93], [-12.77, -2.46, 8.63], [-2.13, 3.69, 10.64], [-2.13, 6.15, 12.29], [-12.78, -2.46, 13.98], [-12.78, -0.0, 15.99], [-2.13, 6.15, 17.69], [-12.78, -2.46, 20.64], [-2.13, 3.69, 22.34], [-2.13, 6.15, 24.35], [-12.78, -2.46, 26.04], [-12.82, 0.06, 27.74], [-2.34, 6.14, 29.95], [-12.68, -2.65, 31.36], [-4.26, 9.84, 6.93], [-2.12, 8.61, 8.63], [-4.26, 7.38, 10.64], [-4.26, 9.84, 12.29], [-2.13, 8.61, 13.98], [-2.13, 11.07, 15.99], [-4.26, 9.84, 17.69], [-2.13, 8.61, 20.64], [-4.26, 7.38, 22.34], [-2.13, -1.23, 24.35], [-2.13, 8.61, 26.04], [-14.85, 3.68, 27.57], [-2.1, -1.1, 29.56], [-2.04, 8.84, 31.3], [-13.19, 4.3, 46.83], [-9.35, 5.08, 46.24], [-7.78, -1.56, 46.03], [-13.82, 2.33, 45.51], [-11.29, 1.6, 45.63], [-8.6, -3.99, 45.94], [-11.56, 4.06, 45.08], [-6.54, -3.49, 44.73], [-9.43, -1.15, 44.34], [-10.35, -4.62, 44.29], [-5.65, -0.51, 43.37], [-9.73, 4.4, 43.41], [-13.41, 3.69, 42.95], [-7.87, -2.03, 42.71], [-9.02, 6.4, 42.02], [-9.37, -3.99, 42.05], [-12.08, 1.98, 41.96], [-11.25, 4.64, 41.45], [-9.16, -0.19, 41.16], [-6.34, -2.42, 40.84], [-10.07, 2.32, 40.67], [-10.02, -2.96, 39.81], [-12.96, 4.45, 39.73], [-9.31, 5.14, 39.34], [-7.75, -1.51, 39.1], [-13.66, 2.36, 38.4], [-11.18, 1.69, 38.42], [-8.52, -4.21, 38.4], [-11.47, 4.1, 37.79], [-6.45, -3.34, 37.53], [-9.23, -1.01, 37.23], [-10.51, -4.66, 37.09], [-5.48, -0.45, 36.09], [-9.86, 4.27, 35.95], [-13.38, 3.68, 35.55], [-7.79, -1.91, 35.52], [-9.0, 6.43, 34.88], [-9.38, -3.87, 34.99], [-12.21, 1.8, 34.71], [-11.32, 4.97, 33.96], [-9.0, -0.04, 33.99], [-6.34, -2.55, 33.72], [-10.15, 2.54, 33.6], [-10.56, -3.69, 32.73], [-3.25, 1.84, 46.83], [-12.19, -4.76, 46.24], [-12.75, -0.34, 46.03], [-3.88, -0.13, 45.51], [-3.48, 10.21, 45.63], [-13.57, -2.76, 45.94], [-1.62, 1.61, 45.08], [-11.51, -2.26, 44.73], [-1.62, 7.46, 44.34], [-2.54, 3.99, 44.29], [-10.62, 0.72, 43.37], [-12.57, -5.44, 43.41], [-3.47, 1.24, 42.95], [-12.84, -0.8, 42.71], [-11.86, -3.43, 42.02], [-1.56, 4.62, 42.05], [-2.14, -0.48, 41.96], [-1.31, 2.18, 41.45], [-14.13, 1.04, 41.16], [-11.31, -1.19, 40.84], [-2.26, 10.93, 40.67], [-2.21, 5.65, 39.81], [-3.02, 1.99, 39.73], [-12.15, -4.7, 39.34], [-12.72, -0.28, 39.1], [-3.7, -0.09, 38.42], [-3.36, 10.29, 38.42], [-13.45, -2.94, 38.42], [-1.48, 1.65, 37.82], [-11.37, -2.05, 37.57], [-1.47, 7.53, 37.24], [-2.66, 3.98, 37.11], [-10.51, 0.77, 36.18], [-12.61, -5.49, 36.04], [-3.24, 1.22, 35.61], [-12.8, -0.64, 35.44], [-11.83, -3.25, 35.11], [-1.52, 4.69, 34.98], [-2.03, -0.59, 34.64], [-1.16, 2.43, 33.99], [-14.37, 0.96, 33.87], [-11.08, -1.25, 33.76], [-0.18, 0.02, 33.16], [-2.16, 5.38, 32.65], [-8.22, 3.07, 46.83], [-4.38, 3.85, 46.24], [-4.94, 8.27, 46.03], [-8.85, 1.1, 45.51], [-6.32, 0.37, 45.63], [-5.76, 5.85, 45.94], [-6.59, 2.83, 45.08], [-3.7, 6.35, 44.73], [-4.46, -2.38, 44.34], [-7.51, 5.22, 44.29], [-2.81, 9.33, 43.37], [-4.76, 3.17, 43.41], [-8.44, 2.46, 42.95], [-5.03, 7.81, 42.71], [-4.05, 5.17, 42.02], [-6.53, 5.85, 42.05], [-7.11, 0.75, 41.96], [-6.28, 3.41, 41.45], [-4.19, -1.42, 41.16], [-3.5, 7.42, 40.84], [-5.1, 1.09, 40.67], [-7.18, 6.88, 39.81], [-7.99, 3.22, 39.73], [-4.34, 3.91, 39.34], [-4.91, 8.33, 39.1], [-8.67, 1.14, 38.43], [-6.18, 0.44, 38.39], [-5.72, 5.61, 38.39], [-6.42, 2.88, 37.85], [-3.63, 6.5, 37.56], [-4.32, -2.26, 37.24], [-7.72, 5.15, 37.05], [-2.73, 9.3, 36.18], [-4.7, 3.04, 36.09], [-8.3, 2.45, 35.78], [-5.01, 7.83, 35.56], [-4.04, 5.19, 34.95], [-6.54, 5.85, 35.01], [-6.83, 0.93, 34.6], [-6.26, 3.49, 34.15], [-4.17, -1.5, 33.92], [-3.73, 7.23, 33.58], [-4.66, 1.18, 33.28], [-8.91, 6.48, 31.97]], "relaxed_positions_A": [[-10.65, -1.23, 6.93], [-8.51, -2.46, 8.63], [-10.65, -3.69, 10.64], [-10.65, -1.23, 12.29], [-8.52, -2.46, 13.98], [-8.52, 0.0, 15.99], [-10.65, -1.23, 17.69], [-8.52, -2.46, 20.64], [-10.65, -3.69, 22.34], [-10.65, -1.23, 24.35], [-8.52, -2.46, 26.04], [-8.52, 0.0, 27.72], [-10.65, -1.23, 29.48], [-8.56, -2.39, 31.29], [-12.78, 2.46, 6.93], [-10.64, 1.23, 8.63], [-12.78, 0.0, 10.64], [-12.78, 2.46, 12.29], [-10.65, 1.23, 13.98], [-10.65, 3.69, 15.99], [-12.78, 2.46, 17.69], [-10.65, 1.23, 20.64], [-12.78, 0.0, 22.34], [-12.78, 2.46, 24.35], [-10.65, 1.23, 26.04], [-10.59, 3.68, 27.6], [-12.64, 2.55, 29.67], [-10.59, 1.19, 31.34], [-6.39, -1.23, 6.93], [-6.38, 8.61, 8.63], [-6.39, -3.69, 10.64], [-6.39, -1.23, 12.29], [-6.39, 8.61, 13.98], [-4.26, 0.0, 15.99], [-6.39, -1.23, 17.69], [-4.26, -2.46, 20.64], [-6.39, -3.69, 22.34], [-6.39, -1.23, 24.35], [-4.26, -2.46, 26.04], [-4.24, 0.01, 27.66], [-6.31, -1.24, 29.57], [-4.06, -2.3, 31.36], [-8.52, 2.46, 6.93], [-6.38, 1.23, 8.63], [-8.52, 0.0, 10.64], [-8.52, 2.46, 12.29], [-6.39, 1.23, 13.98], [-6.39, 3.69, 15.99], [-8.52, 2.46, 17.69], [-6.39, 1.23, 20.64], [-8.52, 0.0, 22.34], [-8.52, 2.46, 24.35], [-6.39, 1.23, 26.04], [-6.36, 3.69, 27.69], [-8.52, 2.58, 29.78], [-6.4, 1.07, 31.26], [-10.65, 6.15, 6.93], [-8.51, 4.92, 8.63], [-10.65, 3.69, 10.64], [-10.65, 6.15, 12.29], [-8.52, 4.92, 13.98], [-8.52, 7.38, 15.99], [-10.65, 6.15, 17.69], [-8.52, 4.92, 20.64], [-10.65, 3.69, 22.34], [-8.52, -4.92, 24.35], [-8.52, 4.92, 26.04], [-8.59, 7.27, 27.72], [-10.38, 6.19, 29.81], [-8.34, 3.95, 32.53], [-4.26, 2.46, 6.93], [-2.12, 1.23, 8.63], [-4.26, 0.0, 10.64], [-4.26, 2.46, 12.29], [-2.13, 1.23, 13.98], [-2.13, 3.69, 15.99], [-4.26, 2.46, 17.69], [-2.13, 1.23, 20.64], [-4.26, 0.0, 22.34], [-4.26, 2.46, 24.35], [-2.13, 1.23, 26.04], [-2.09, 3.65, 27.8], [-4.37, 2.55, 29.74], [-2.29, 1.35, 31.76], [-6.39, 6.15, 6.93], [-4.25, 4.92, 8.63], [-6.39, 3.69, 10.64], [-6.39, 6.15, 12.29], [-4.26, 4.92, 13.98], [-4.26, 7.38, 15.99], [-6.39, 6.15, 17.69], [-4.26, 4.92, 20.64], [-6.39, 3.69, 22.34], [-6.39, 6.15, 24.35], [-4.26, 4.92, 26.04], [-4.3, 7.48, 27.75], [-6.92, 6.19, 30.33], [-4.81, 4.52, 31.89], [-12.78, -4.92, 6.93], [-12.77, 4.92, 8.63], [-12.78, -7.38, 10.64], [-12.78, -4.92, 12.29], [-12.78, 4.92, 13.98], [-10.65, -3.69, 15.99], [-12.78, -4.92, 17.69], [-10.65, -6.15, 20.64], [-12.78, -7.38, 22.34], [-12.78, -4.92, 24.35], [-10.65, -6.15, 26.04], [-10.71, -3.74, 27.72], [-12.89, -4.97, 29.75], [-10.87, -6.27, 31.89], [-2.13, 6.15, 6.93], [-12.77, -2.46, 8.63], [-2.13, 3.69, 10.64], [-2.13, 6.15, 12.29], [-12.78, -2.46, 13.98], [-12.78, 0.0, 15.99], [-2.13, 6.15, 17.69], [-12.78, -2.46, 20.64], [-2.13, 3.69, 22.34], [-2.13, 6.15, 24.35], [-12.78, -2.46, 26.04], [-12.83, 0.05, 27.71], [-2.26, 6.08, 30.06], [-12.71, -2.56, 31.36], [-4.26, 9.84, 6.93], [-2.12, 8.61, 8.63], [-4.26, 7.38, 10.64], [-4.26, 9.84, 12.29], [-2.13, 8.61, 13.98], [-2.13, 11.07, 15.99], [-4.26, 9.84, 17.69], [-2.13, 8.61, 20.64], [-4.26, 7.38, 22.34], [-2.13, -1.23, 24.35], [-2.13, 8.61, 26.04], [-14.85, 3.7, 27.6], [-2.06, -1.2, 29.53], [-1.95, 8.77, 31.3], [-13.21, 4.32, 46.86], [-9.37, 5.1, 46.27], [-7.8, -1.55, 46.06], [-13.84, 2.35, 45.54], [-11.31, 1.61, 45.66], [-8.62, -3.97, 45.97], [-11.58, 4.08, 45.1], [-6.55, -3.47, 44.76], [-9.44, -1.13, 44.37], [-10.37, -4.6, 44.32], [-5.67, -0.49, 43.4], [-9.74, 4.41, 43.44], [-13.42, 3.71, 42.97], [-7.88, -2.01, 42.74], [-9.04, 6.42, 42.05], [-9.38, -3.97, 42.07], [-12.1, 2.0, 41.99], [-11.27, 4.66, 41.48], [-9.17, -0.18, 41.19], [-6.36, -2.4, 40.86], [-10.08, 2.34, 40.7], [-10.04, -2.94, 39.83], [-12.98, 4.47, 39.76], [-9.32, 5.16, 39.36], [-7.77, -1.49, 39.13], [-13.68, 2.37, 38.43], [-11.18, 1.71, 38.43], [-8.53, -4.19, 38.44], [-11.49, 4.14, 37.82], [-6.48, -3.3, 37.57], [-9.26, -1.01, 37.27], [-10.54, -4.61, 37.15], [-5.47, -0.46, 36.1], [-9.83, 4.28, 36.01], [-13.39, 3.72, 35.55], [-7.8, -1.89, 35.57], [-9.03, 6.47, 34.98], [-9.38, -3.88, 35.05], [-12.19, 1.84, 34.76], [-11.28, 4.95, 33.97], [-9.02, -0.08, 34.01], [-6.36, -2.54, 33.77], [-10.14, 2.49, 33.62], [-10.47, -3.73, 32.76], [-3.27, 1.86, 46.86], [-12.21, -4.74, 46.27], [-12.77, -0.32, 46.06], [-3.9, -0.11, 45.54], [-3.5, 10.22, 45.66], [-13.59, -2.74, 45.97], [-1.64, 1.62, 45.1], [-11.52, -2.24, 44.76], [-1.63, 7.48, 44.37], [-2.56, 4.01, 44.32], [-10.64, 0.74, 43.4], [-12.58, -5.42, 43.44], [-3.49, 1.25, 42.97], [-12.85, -0.78, 42.74], [-11.88, -3.42, 42.05], [-1.57, 4.64, 42.07], [-2.16, -0.46, 41.99], [-1.33, 2.2, 41.48], [-14.14, 1.05, 41.19], [-11.33, -1.17, 40.86], [-2.27, 10.95, 40.7], [-2.23, 5.66, 39.83], [-3.04, 2.01, 39.76], [-12.16, -4.68, 39.36], [-12.73, -0.26, 39.13], [-3.72, -0.09, 38.44], [-3.38, 10.31, 38.43], [-13.48, -2.94, 38.45], [-1.51, 1.69, 37.85], [-11.42, -2.02, 37.59], [-1.48, 7.54, 37.26], [-2.7, 4.0, 37.14], [-10.48, 0.78, 36.19], [-12.62, -5.48, 36.08], [-3.28, 1.23, 35.62], [-12.79, -0.65, 35.48], [-11.85, -3.27, 35.1], [-1.55, 4.68, 35.0], [-2.03, -0.56, 34.67], [-1.2, 2.4, 34.03], [-14.33, 1.0, 33.91], [-11.12, -1.27, 33.79], [-0.15, 0.04, 33.2], [-2.33, 5.15, 32.64], [-8.24, 3.09, 46.86], [-4.4, 3.87, 46.27], [-4.96, 8.29, 46.06], [-8.87, 1.12, 45.54], [-6.34, 0.38, 45.66], [-5.78, 5.87, 45.97], [-6.61, 2.85, 45.1], [-3.71, 6.37, 44.76], [-4.47, -2.36, 44.37], [-7.53, 5.24, 44.32], [-2.83, 9.35, 43.4], [-4.77, 3.18, 43.44], [-8.46, 2.48, 42.97], [-5.04, 7.83, 42.74], [-4.07, 5.19, 42.05], [-6.54, 5.86, 42.07], [-7.13, 0.77, 41.99], [-6.3, 3.43, 41.48], [-4.2, -1.41, 41.19], [-3.52, 7.44, 40.86], [-5.11, 1.11, 40.7], [-7.2, 6.89, 39.83], [-8.01, 3.24, 39.76], [-4.36, 3.93, 39.36], [-4.93, 8.35, 39.13], [-8.68, 1.16, 38.43], [-6.2, 0.46, 38.41], [-5.72, 5.63, 38.45], [-6.44, 2.91, 37.89], [-3.64, 6.53, 37.58], [-4.32, -2.27, 37.25], [-7.72, 5.18, 37.13], [-2.7, 9.33, 36.17], [-4.74, 3.05, 36.13], [-8.25, 2.48, 35.75], [-5.0, 7.86, 35.56], [-4.07, 5.22, 34.98], [-6.56, 5.9, 35.06], [-6.83, 0.89, 34.62], [-6.24, 3.5, 34.1], [-4.19, -1.49, 33.93], [-3.68, 7.24, 33.62], [-4.66, 1.21, 33.27], [-8.98, 6.47, 32.06]], "largest_force_eV_per_A": 0.043}, "notes_on_the_results": {"warnings": ["Spin–orbit coupling may close or invert GeSb₂Te₄'s gap, so its edges may be out by a few tenths of an eV.", "The Fermi level has reached r²SCAN's own valence band, whose carriers hold it back, so the barriers are less sure. The edges are read just behind the relaxed atoms.", "The joined cell has rearranged, moving an atom of Te in GeSb₂Te₄ by 1.5 Å and an atom of Pd in Pd₇Se₄ by 1.9 Å, and another search could end elsewhere.", "The crystals have begun to react or mix, and the values include that. These atoms have lost at least half of their shortest bonds to their own crystal, and are bonded to the other: 1 Pd of Pd₇Se₄ (from Se to Te).", "Alone, the slab of Pd₇Se₄ has rearranged, moving an atom of Pd by 2.7 Å. Its bare levels are that slab's, and the work is measured against it.", "The comparison with measurements had no search of the whole zone, and took every spin–orbit shift from r²SCAN, so it doesn't test how the edges of GeSb₂Te₄ are found here."], "why_null": "Values of other_endings that aren't known to be sound are left out."}, "run_times": ["structure search with the learned potential PET-MAD and D3 (272 atoms): 590 s on 16 vCPUs (AMD EPYC).", "r²SCAN+rVV10 potentials and edges of a bulk crystal in our DFT code (7 atoms): 18 s on 16 vCPUs (Intel Xeon).", "HSE06 band edges of a bulk crystal in our DFT code (7 atoms): 31 s on 16 vCPUs (AMD EPYC).", "r²SCAN+rVV10 relaxation of a slab in our DFT code, 3 runs (272 atoms): 935 to 1,358 s each on 60 vCPUs (AMD EPYC, Intel Xeon).", "r²SCAN+rVV10 single point of a slab in our DFT code, 3 runs (272 atoms): 685 to 1,014 s each on 60 vCPUs (AMD EPYC, Intel Xeon).", "r²SCAN+rVV10 relaxation of a slab in our DFT code, 4 runs (132 to 140 atoms): 179 to 915 s each on 16 vCPUs (Intel Xeon).", "r²SCAN+rVV10 single point of a slab in our DFT code, 4 runs (132 to 140 atoms): 175 to 548 s each on 16 vCPUs (Intel Xeon).", "r²SCAN+rVV10 relaxation of a slab in our DFT code, with no result as it stopped with an error, 6 runs: 536 to 971 s each on 16 vCPUs (Intel Xeon).", "HSE06 band edges of GeSb₂Te₄, at listed points and over the zone, in our DFT code (7 atoms): 35 s on 16 vCPUs (Intel Xeon).", "HSE06 band edges of GeSb₂Te₄ over the zone, without and with spin–orbit coupling, each started from r²SCAN, in our DFT code (7 atoms): 131 s on 16 vCPUs (Intel Xeon)."]}